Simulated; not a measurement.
{"material": "P-62m SrP(10-10) on P4mm BaTiO₃(100)", "family": "junctions of semiconductors and insulators", "design": {"substrate": "BaTiO3", "film": "SrP", "fit": 1}, "method": "One abrupt interface between two stoichiometric slabs in vacuum, at 0 K, with the film strained to the substrate. Indices are on the axes of each space group's standard setting. Each crystal was relaxed beforehand in r²SCAN+rVV10 in VASP. The learned potential PET-MAD ranked its faces and endings, and with D3 chose the arrangement, and but for magnetic metals and some other magnets set the film's thinning and inner displacements and each slab's far face, which DFT holds as they are. r²SCAN+rVV10 in our DFT code (PAW, 480 eV, dipole correction) relaxed up to 6 Å on each side of the interface, and the same atoms of each slab alone, for up to three pairs of endings. The values are those of the pair with the highest work of separation less the cost of its two cuts, which is the potential's less what the bare slabs gain in DFT. Band edges are those of the unstrained bulk crystals in HSE06, plus any spin–orbit shift from r²SCAN in VASP, lined up by the atoms' potentials in each slab's middle, and followed to the interface along any field there.", "check_against_measurements": {"summary": "The valence offsets were compared with published measurements on 103 pairs, whatever face was measured, and the conduction offsets on 40, many of them derived from measured gaps. They were 0.91 and 0.93 eV off (root mean square). Half of the valence offsets were within 0.38 eV, but 19 missed by over 1 eV, and the worst by 3.9 eV. Sorted afterwards, those with a face that is said to be made neutral by a partly filled plane, or with a warning of a field, did no better than predicting no change, and those with a gap of over 6 eV were about 1.2 eV off. The work and the dipole are unchecked. About a fifth of the library was added after this comparison: most of its magnets, ordered alloys and semimetals, every crystal of over 24 atoms, and those with Pr, Nd or a noble gas.", "properties": {"valence offset": {"bar": "missed, with a mean error in a change of 0.92 eV, against a bar of 0.35 and 1.76 for predicting no change", "least_change_taken_as_resolved": "0.95 eV"}, "conduction offset": {"bar": "missed, with a mean error in a change of 0.70 eV, against a bar of 0.35 and 1.42 for predicting no change", "least_change_taken_as_resolved": "0.95 eV"}}}, "warnings": ["Nothing tests how far the two crystals would react in time, or whether this interface could be grown. Other faces, endings or oxygen contents can give very different values."], "caution": "Some of these results are doubtful; see the notes after them.", "substrate": {"formula": "BaTiO3", "space_group": "P4mm", "lattice_lengths_A": [3.976, 3.976, 4.038], "face": "(100)", "cells_in_the_ending": 1, "outer_planes_before_relaxing": "TiO₂, BaO at 2.0 Å", "on_the_relaxed_bare_face": "each element's outermost atom lies at a depth of 0.0 Å for O, 0.1 Å for Ti and 1.9 Å for Ba", "hse06_gap_eV": 3.28, "r2scan_rvv10_gap_without_spin_orbit_coupling_eV": 2.21, "spin_orbit_coupling_included": true, "bare_ionisation_energy_eV": 7.45, "bare_electron_affinity_eV": 4.17}, "film": {"formula": "SrP", "space_group": "P-62m", "lattice_lengths_A": [8.055, 8.055, 6.027], "face": "(10-10)", "cells_in_the_ending": 1, "outer_planes_before_relaxing": "SrP₂, Sr at 0.4 Å, Sr₂P₂ at 2.5 Å", "on_the_relaxed_bare_face": "each element's outermost atom lies at a depth of 0.0 Å for Sr and 0.2 Å for P", "note": "The lattice lengths are the unstrained crystal's, and the bare levels the strained film's.", "hse06_gap_eV": 1.14, "r2scan_rvv10_gap_without_spin_orbit_coupling_eV": 0.73, "spin_orbit_coupling_included": true, "bare_ionisation_energy_eV": 3.19, "bare_electron_affinity_eV": 2.05}, "fit": "2 cells of SrP(10-10) on 6 of BaTiO₃(100), with [1-210] along [001], in 96.3 Å² and 246 atoms; the film is strained by +0.3% and −1.0% in the plane and +0.4% along its normal", "values": {"valence_offset_eV": 3.19, "conduction_offset_eV": 1.04, "work_of_separation_J_per_m2": 1.6, "shortest_distance_across_A": 2.31, "interface_dipole_eV": -1.08, "alignment": "staggered (type II), with the lower conduction edge in BaTiO₃ and the higher valence edge in SrP"}, "standard_errors": {"valence_offset_eV": 0.2, "conduction_offset_eV": 0.2, "interface_dipole_eV": 0.2}, "definitions": {"valence_offset_eV": "The film's valence edge less the substrate's.", "conduction_offset_eV": "The film's conduction edge less the substrate's.", "work_of_separation_J_per_m2": "The energy to part the interface into two relaxed slabs, with the film still strained.", "shortest_distance_across_A": "The shortest distance between an atom of the substrate and one of the film.", "interface_dipole_eV": "How far joining raises the film's levels against the substrate's, from where a common vacuum level puts them.", "standard_errors": "Rough allowances for tied endings, a field in a slab, charge in r²SCAN's bands or a semimetal's gap on the k-mesh. They aren't statistical, and leave out the method's own error."}, "search": ["the learned potential PET-MAD, with D3's dispersion, relaxed 32 placings of 2 pairs of endings, and has a work of separation of 1.70 J/m² for this one", "BaTiO₃ ends, before relaxing and in one cell of its face, in TiO₂, BaO at 2.0 Å", "SrP ends, before relaxing and in one cell of its face, in SrP₂, Sr at 0.4 Å, Sr₂P₂ at 2.5 Å"], "other_endings": ["in the same DFT with BaTiO₃ ending in BaO, TiO₂ at 2.0 Å, which ranks 0.95 J/m² behind: valence offset +2.13 eV, conduction offset −0.02 eV, dipole +1.49 eV and work of separation 0.65 J/m², with a bare ionisation energy of 3.83 eV for BaTiO₃ and Sr–O nearest across (its joined cell's furthest atom, of Sr, moved 0.44 Å; less sure, for states deep in a bare slab's gap)"], "bonding": "shortest distance across 2.31 Å (Sr–O, the film's atom first); contacts within 1.17 times their covalent radii and 0.7 Å of both atoms' shortest: Sr–O 13.5 per nm² at 2.31–2.94 Å, P–Ti 4.2 per nm² at 2.46–2.86 Å, Sr–Ti 1.0 per nm² at 3.20 Å", "structure": {"cell_A": [[0.0, 8.076, 0.0], [-11.928, 0.0, 0.0], [0.0, 0.0, 60.48]], "symbols": "Ba O Ti O O Ba O Ti O O Ba O Ti O O Ba O Ti O O Ba O Ti O O Ba O Ti O O Ba O Ti O O Ba O Ti O O Ba O Ti O O Ba O Ti O O Ba O Ti O O Ba O Ti O O Ba O Ti O O Ba O Ti O O Ba O Ti O O Ba O Ti O O Ba O Ti O O Ba O Ti O O Ba O Ti O O Ba O Ti O O Ba O Ti O O Ba O Ti O O Ba O Ti O O Ba O Ti O O Ba O Ti O O Ba O Ti O O Ba O Ti O O Ba O Ti O O Ba O Ti O O Ba O Ti O O Sr P P Sr Sr Sr P P Sr P P Sr Sr P P Sr Sr Sr P P Sr P P Sr Sr P P Sr Sr Sr P P Sr P P Sr Sr P P Sr Sr Sr P P Sr P P Sr Sr P P Sr Sr Sr P P Sr P P Sr Sr P P Sr Sr Sr P P Sr P P Sr Sr P P Sr Sr Sr P P Sr P P Sr Sr P P Sr Sr Sr P P Sr P P Sr", "substrate_atoms": 150, "positions_from_the_learned_potential_A": [[-7.94, 0.02, 7.22], [-5.97, 1.97, 7.18], [-5.95, 2.07, 9.07], [-5.97, 3.97, 9.08], [-7.96, 1.98, 9.09], [-7.95, 0.01, 11.13], [-5.97, 1.97, 11.12], [-5.96, 2.09, 13.09], [-5.96, 3.95, 13.09], [-7.95, 1.97, 13.09], [-7.95, 0.01, 15.08], [-5.96, 1.97, 15.08], [-5.96, 2.09, 17.06], [-5.96, 3.95, 17.06], [-7.95, 1.97, 17.06], [-7.95, 0.01, 19.05], [-5.96, 1.97, 19.05], [-6.03, 2.08, 21.04], [-5.94, 3.94, 21.05], [-7.9, 1.97, 21.05], [-8.06, 0.05, 23.11], [-5.91, 1.96, 23.05], [-6.01, 2.14, 25.07], [-5.81, 3.97, 25.07], [-7.88, 2.03, 24.95], [-7.94, 4.06, 7.22], [-5.97, 6.01, 7.18], [-5.95, 6.11, 9.07], [-5.97, 8.01, 9.08], [-7.96, 6.02, 9.09], [-7.95, 4.05, 11.13], [-5.97, 6.01, 11.12], [-5.96, 6.13, 13.09], [-5.96, 7.99, 13.09], [-7.95, 6.01, 13.09], [-7.95, 4.05, 15.08], [-5.96, 6.01, 15.08], [-5.96, 6.13, 17.06], [-5.96, 7.99, 17.06], [-7.95, 6.01, 17.06], [-7.95, 4.05, 19.05], [-5.96, 6.01, 19.05], [-6.04, 6.12, 20.96], [-5.95, 7.97, 21.06], [-7.9, 6.01, 21.07], [-8.0, 4.01, 23.07], [-5.89, 5.98, 23.0], [-5.96, 6.1, 24.79], [-6.0, 7.89, 25.06], [-7.81, 5.95, 25.09], [-3.97, 0.02, 7.22], [-2.0, 1.97, 7.18], [-1.97, 2.07, 9.07], [-1.99, 3.97, 9.08], [-3.98, 1.98, 9.09], [-3.97, 0.01, 11.13], [-1.99, 1.97, 11.12], [-1.99, 2.09, 13.09], [-1.99, 3.95, 13.09], [-3.98, 1.97, 13.09], [-3.98, 0.01, 15.08], [-1.99, 1.97, 15.08], [-1.99, 2.09, 17.06], [-1.99, 3.95, 17.06], [-3.98, 1.97, 17.06], [-3.98, 0.01, 19.05], [-1.99, 1.97, 19.05], [-1.99, 2.07, 20.97], [-1.96, 3.93, 21.07], [-3.9, 1.95, 21.09], [-4.01, 0.0, 23.03], [-1.88, 1.99, 23.25], [-2.25, 1.78, 25.15], [-2.06, 4.11, 25.13], [-4.01, 1.93, 25.16], [-3.97, 4.06, 7.22], [-2.0, 6.01, 7.18], [-1.97, 6.11, 9.07], [-1.99, 8.01, 9.08], [-3.98, 6.02, 9.09], [-3.97, 4.05, 11.13], [-1.99, 6.01, 11.12], [-1.99, 6.13, 13.09], [-1.99, 7.99, 13.09], [-3.98, 6.01, 13.09], [-3.98, 4.05, 15.08], [-1.99, 6.01, 15.08], [-1.99, 6.13, 17.06], [-1.99, 7.99, 17.06], [-3.98, 6.01, 17.06], [-3.98, 4.05, 19.05], [-1.99, 6.01, 19.05], [-2.04, 6.12, 20.96], [-1.97, 7.98, 21.07], [-3.92, 6.0, 21.04], [-3.97, 3.95, 22.99], [-2.03, 6.0, 23.04], [-2.05, 5.91, 24.83], [-1.87, 8.01, 25.14], [-3.95, 6.01, 25.2], [-11.92, 0.02, 7.22], [-9.95, 1.97, 7.18], [-9.92, 2.07, 9.07], [-9.94, 3.97, 9.08], [-0.01, 1.98, 9.09], [-11.92, 0.01, 11.13], [-9.94, 1.97, 11.12], [-9.94, 2.09, 13.09], [-9.94, 3.95, 13.09], [0.0, 1.97, 13.09], [0.0, 0.01, 15.08], [-9.94, 1.97, 15.08], [-9.94, 2.09, 17.06], [-9.94, 3.95, 17.06], [0.0, 1.97, 17.06], [0.0, 0.01, 19.05], [-9.94, 1.97, 19.05], [-9.98, 2.1, 21.07], [-9.93, 4.01, 21.03], [-0.02, 1.97, 21.03], [-11.89, 0.01, 23.08], [-9.97, 2.05, 22.88], [-9.6, 2.04, 25.68], [-9.97, 4.0, 25.27], [-10.2, 0.48, 25.15], [-11.92, 4.06, 7.22], [-9.95, 6.01, 7.18], [-9.92, 6.11, 9.07], [-9.94, 8.01, 9.08], [-0.01, 6.02, 9.09], [-11.92, 4.05, 11.13], [-9.94, 6.01, 11.12], [-9.94, 6.13, 13.09], [-9.94, 7.99, 13.09], [0.0, 6.01, 13.09], [0.0, 4.05, 15.08], [-9.94, 6.01, 15.08], [-9.94, 6.13, 17.06], [-9.94, 7.99, 17.06], [0.0, 6.01, 17.06], [0.0, 4.05, 19.05], [-9.94, 6.01, 19.05], [-10.0, 6.1, 21.0], [-9.93, 7.96, 21.05], [-11.9, 6.0, 21.1], [-11.92, 3.96, 23.08], [-9.91, 6.05, 23.14], [-10.02, 5.84, 25.07], [-9.86, 6.48, 26.75], [-0.04, 6.02, 25.07], [-9.96, 0.27, 53.3], [-11.83, 6.13, 53.1], [-8.1, 6.13, 53.1], [-6.98, 3.46, 53.02], [-6.98, 7.69, 50.82], [-9.96, 4.98, 50.9], [-11.09, 2.07, 50.98], [-8.83, 2.08, 50.98], [-6.98, 3.31, 48.74], [-11.78, 6.11, 48.55], [-8.15, 6.11, 48.55], [-9.96, 0.62, 48.37], [-9.96, 4.66, 46.39], [-11.78, 2.07, 46.22], [-8.15, 2.07, 46.22], [-6.98, 7.35, 46.03], [-6.98, 3.63, 43.88], [-9.96, 0.93, 43.88], [-11.1, 6.1, 43.88], [-8.82, 6.11, 43.88], [-6.98, 7.35, 41.73], [-11.78, 2.07, 41.55], [-8.15, 2.07, 41.54], [-9.96, 4.66, 41.37], [-9.96, 0.62, 39.39], [-11.78, 6.11, 39.21], [-8.15, 6.11, 39.21], [-6.98, 3.31, 39.03], [-6.98, 7.67, 36.88], [-9.96, 4.97, 36.88], [-11.1, 2.07, 36.88], [-8.82, 2.07, 36.88], [-6.98, 3.31, 34.73], [-11.78, 6.11, 34.54], [-8.15, 6.11, 34.54], [-9.96, 0.62, 34.36], [-9.96, 4.66, 32.38], [-11.78, 2.07, 32.21], [-8.15, 2.07, 32.21], [-6.9, 7.35, 31.96], [-6.92, 3.67, 29.94], [-9.99, 0.87, 30.06], [-11.09, 6.15, 30.02], [-8.82, 6.15, 30.06], [-7.57, 7.32, 27.25], [-11.56, 2.18, 27.75], [-8.32, 2.03, 27.88], [-9.91, 4.49, 27.9], [-4.0, 0.27, 53.3], [-5.87, 6.13, 53.1], [-2.13, 6.13, 53.1], [-1.02, 3.46, 53.02], [-1.02, 7.69, 50.82], [-4.0, 4.98, 50.9], [-5.13, 2.07, 50.98], [-2.87, 2.08, 50.98], [-1.02, 3.31, 48.74], [-5.81, 6.11, 48.55], [-2.18, 6.11, 48.55], [-4.0, 0.62, 48.37], [-4.0, 4.66, 46.39], [-5.81, 2.07, 46.22], [-2.18, 2.07, 46.22], [-1.02, 7.35, 46.03], [-1.02, 3.63, 43.88], [-4.0, 0.93, 43.88], [-5.14, 6.1, 43.88], [-2.86, 6.11, 43.88], [-1.02, 7.35, 41.73], [-5.81, 2.07, 41.55], [-2.18, 2.07, 41.54], [-4.0, 4.66, 41.37], [-4.0, 0.62, 39.39], [-5.81, 6.11, 39.21], [-2.18, 6.11, 39.21], [-1.02, 3.31, 39.03], [-1.02, 7.67, 36.88], [-4.0, 4.97, 36.88], [-5.14, 2.07, 36.88], [-2.86, 2.07, 36.88], [-1.02, 3.31, 34.73], [-5.81, 6.11, 34.54], [-2.18, 6.11, 34.54], [-4.0, 0.62, 34.36], [-4.0, 4.66, 32.38], [-5.81, 2.07, 32.21], [-2.18, 2.07, 32.21], [-1.1, 7.34, 31.95], [-1.05, 3.7, 29.92], [-3.97, 0.79, 29.6], [-5.15, 6.05, 29.64], [-2.9, 6.03, 29.67], [-0.18, 7.49, 27.09], [-6.12, 1.93, 27.62], [-1.83, 2.02, 27.59], [-3.99, 4.22, 26.99]], "relaxed_positions_A": [[-7.94, 0.02, 7.22], [-5.97, 1.97, 7.18], [-5.95, 2.07, 9.07], [-5.97, 3.97, 9.08], [-7.96, 1.98, 9.09], [-7.95, 0.01, 11.13], [-5.97, 1.97, 11.12], [-5.96, 2.09, 13.09], [-5.96, 3.95, 13.09], [-7.95, 1.97, 13.09], [-7.95, 0.01, 15.08], [-5.96, 1.97, 15.08], [-5.96, 2.09, 17.06], [-5.96, 3.95, 17.06], [-7.95, 1.97, 17.06], [-7.95, 0.01, 19.05], [-5.96, 1.97, 19.05], [-6.02, 2.08, 21.07], [-5.95, 3.94, 21.05], [-7.91, 1.97, 21.05], [-8.05, 0.05, 23.12], [-5.92, 1.96, 23.04], [-6.01, 2.13, 25.11], [-5.84, 3.98, 25.08], [-7.89, 1.99, 24.95], [-7.94, 4.06, 7.22], [-5.97, 6.01, 7.18], [-5.95, 6.11, 9.07], [-5.97, 8.01, 9.08], [-7.96, 6.02, 9.09], [-7.95, 4.05, 11.13], [-5.97, 6.01, 11.12], [-5.96, 6.13, 13.09], [-5.96, 7.99, 13.09], [-7.95, 6.01, 13.09], [-7.95, 4.05, 15.08], [-5.96, 6.01, 15.08], [-5.96, 6.13, 17.06], [-5.96, 7.99, 17.06], [-7.95, 6.01, 17.06], [-7.95, 4.05, 19.05], [-5.96, 6.01, 19.05], [-6.03, 6.13, 20.98], [-5.95, 7.97, 21.05], [-7.91, 6.0, 21.06], [-7.99, 4.01, 23.07], [-5.89, 5.99, 23.0], [-5.96, 6.1, 24.8], [-5.99, 7.89, 25.05], [-7.84, 5.97, 25.05], [-3.97, 0.02, 7.22], [-2.0, 1.97, 7.18], [-1.97, 2.07, 9.07], [-1.99, 3.97, 9.08], [-3.98, 1.98, 9.09], [-3.97, 0.01, 11.13], [-1.99, 1.97, 11.12], [-1.99, 2.09, 13.09], [-1.99, 3.95, 13.09], [-3.98, 1.97, 13.09], [-3.98, 0.01, 15.08], [-1.99, 1.97, 15.08], [-1.99, 2.09, 17.06], [-1.99, 3.95, 17.06], [-3.98, 1.97, 17.06], [-3.98, 0.01, 19.05], [-1.99, 1.97, 19.05], [-1.99, 2.08, 21.03], [-1.97, 3.94, 21.06], [-3.91, 1.95, 21.08], [-3.99, 0.01, 23.05], [-1.89, 1.99, 23.19], [-2.25, 1.81, 25.17], [-2.05, 4.08, 25.11], [-4.02, 1.94, 25.16], [-3.97, 4.06, 7.22], [-2.0, 6.01, 7.18], [-1.97, 6.11, 9.07], [-1.99, 8.01, 9.08], [-3.98, 6.02, 9.09], [-3.97, 4.05, 11.13], [-1.99, 6.01, 11.12], [-1.99, 6.13, 13.09], [-1.99, 7.99, 13.09], [-3.98, 6.01, 13.09], [-3.98, 4.05, 15.08], [-1.99, 6.01, 15.08], [-1.99, 6.13, 17.06], [-1.99, 7.99, 17.06], [-3.98, 6.01, 17.06], [-3.98, 4.05, 19.05], [-1.99, 6.01, 19.05], [-2.03, 6.12, 20.98], [-1.97, 7.97, 21.06], [-3.93, 6.0, 21.04], [-3.97, 3.96, 23.01], [-2.02, 5.99, 23.03], [-2.03, 5.92, 24.84], [-1.88, 8.02, 25.1], [-3.94, 5.99, 25.16], [-11.92, 0.02, 7.22], [-9.95, 1.97, 7.18], [-9.92, 2.07, 9.07], [-9.94, 3.97, 9.08], [-0.01, 1.98, 9.09], [-11.92, 0.01, 11.13], [-9.94, 1.97, 11.12], [-9.94, 2.09, 13.09], [-9.94, 3.95, 13.09], [0.0, 1.97, 13.09], [0.0, 0.01, 15.08], [-9.94, 1.97, 15.08], [-9.94, 2.09, 17.06], [-9.94, 3.95, 17.06], [0.0, 1.97, 17.06], [0.0, 0.01, 19.05], [-9.94, 1.97, 19.05], [-9.98, 2.11, 21.08], [-9.94, 4.0, 21.03], [-0.02, 1.97, 21.03], [-11.89, 0.01, 23.07], [-9.98, 2.05, 22.89], [-9.61, 2.05, 25.66], [-9.96, 4.0, 25.25], [-10.28, 0.5, 25.15], [-11.92, 4.06, 7.22], [-9.95, 6.01, 7.18], [-9.92, 6.11, 9.07], [-9.94, 8.01, 9.08], [-0.01, 6.02, 9.09], [-11.92, 4.05, 11.13], [-9.94, 6.01, 11.12], [-9.94, 6.13, 13.09], [-9.94, 7.99, 13.09], [0.0, 6.01, 13.09], [0.0, 4.05, 15.08], [-9.94, 6.01, 15.08], [-9.94, 6.13, 17.06], [-9.94, 7.99, 17.06], [0.0, 6.01, 17.06], [0.0, 4.05, 19.05], [-9.94, 6.01, 19.05], [-9.99, 6.11, 21.04], [-9.94, 7.96, 21.04], [-11.91, 5.99, 21.09], [-11.92, 3.97, 23.1], [-9.91, 6.05, 23.09], [-9.99, 5.85, 25.07], [-9.84, 6.49, 26.73], [-0.03, 6.02, 25.05], [-9.99, 0.27, 53.3], [-11.86, 6.13, 53.1], [-8.12, 6.12, 53.1], [-7.01, 3.46, 53.02], [-7.01, 7.69, 50.82], [-9.99, 4.98, 50.9], [-11.12, 2.07, 50.98], [-8.86, 2.07, 50.98], [-7.01, 3.3, 48.74], [-11.81, 6.1, 48.55], [-8.18, 6.1, 48.55], [-9.99, 0.62, 48.37], [-9.99, 4.66, 46.39], [-11.81, 2.07, 46.22], [-8.18, 2.07, 46.22], [-7.01, 7.34, 46.03], [-7.01, 3.62, 43.88], [-9.99, 0.92, 43.88], [-11.13, 6.1, 43.88], [-8.85, 6.11, 43.88], [-7.01, 7.34, 41.73], [-11.81, 2.06, 41.55], [-8.18, 2.07, 41.54], [-9.99, 4.66, 41.37], [-9.99, 0.62, 39.39], [-11.81, 6.1, 39.21], [-8.18, 6.1, 39.21], [-7.01, 3.3, 39.03], [-7.01, 7.66, 36.88], [-9.99, 4.96, 36.88], [-11.13, 2.06, 36.88], [-8.85, 2.07, 36.88], [-7.01, 3.3, 34.73], [-11.81, 6.1, 34.54], [-8.18, 6.1, 34.54], [-9.99, 0.62, 34.36], [-9.99, 4.66, 32.38], [-11.81, 2.07, 32.21], [-8.18, 2.07, 32.21], [-6.94, 7.35, 31.98], [-6.95, 3.66, 29.96], [-10.02, 0.88, 30.06], [-11.12, 6.16, 30.0], [-8.84, 6.15, 30.06], [-7.54, 7.31, 27.31], [-11.61, 2.25, 27.7], [-8.33, 2.01, 27.85], [-9.91, 4.5, 27.91], [-4.03, 0.27, 53.3], [-5.89, 6.13, 53.1], [-2.16, 6.12, 53.1], [-1.04, 3.46, 53.02], [-1.05, 7.69, 50.82], [-4.03, 4.98, 50.9], [-5.16, 2.07, 50.98], [-2.9, 2.07, 50.98], [-1.04, 3.3, 48.74], [-5.84, 6.1, 48.55], [-2.21, 6.1, 48.55], [-4.03, 0.62, 48.37], [-4.03, 4.66, 46.39], [-5.84, 2.07, 46.22], [-2.21, 2.07, 46.22], [-1.04, 7.34, 46.03], [-1.05, 3.62, 43.88], [-4.03, 0.92, 43.88], [-5.17, 6.1, 43.88], [-2.89, 6.11, 43.88], [-1.04, 7.34, 41.73], [-5.84, 2.06, 41.55], [-2.21, 2.07, 41.54], [-4.03, 4.66, 41.37], [-4.03, 0.62, 39.39], [-5.84, 6.1, 39.21], [-2.21, 6.1, 39.21], [-1.04, 3.3, 39.03], [-1.05, 7.66, 36.88], [-4.03, 4.96, 36.88], [-5.17, 2.06, 36.88], [-2.89, 2.07, 36.88], [-1.04, 3.3, 34.73], [-5.84, 6.1, 34.54], [-2.21, 6.1, 34.54], [-4.03, 0.62, 34.36], [-4.03, 4.66, 32.38], [-5.84, 2.07, 32.21], [-2.21, 2.07, 32.21], [-1.11, 7.34, 31.97], [-1.07, 3.7, 29.93], [-3.99, 0.78, 29.63], [-5.19, 6.05, 29.58], [-2.94, 6.01, 29.65], [-0.15, 7.52, 27.07], [-6.11, 1.92, 27.61], [-1.87, 1.98, 27.59], [-3.99, 4.24, 26.99]], "largest_force_eV_per_A": 0.033}, "notes_on_the_results": {"warnings": ["The slab of BaTiO₃ carries a field, by which its levels are put 0.16 eV lower at the interface than in its middle. The values are less sure for that.", "The slab of SrP carries a field, by which its levels are put 0.52 eV higher at the interface than in its middle. The values are less sure for that.", "Alone, the slab of SrP has states deep in its gap, as a face that isn't fully reconstructed does. Its bare levels, the dipole and the work may therefore be far from a real surface's, and so may the line-up where the crystals hardly bond.", "In r²SCAN's narrower gaps the two crystals' bands overlap, so charge that passes between them may make the offsets too small.", "The joined cell has rearranged, moving an atom of O in BaTiO₃ by 2.3 Å, and another search could end elsewhere.", "The crystals have begun to react or mix, and the values include that. These atoms have lost at least half of their shortest bonds to their own crystal, and are bonded to the other: 1 O of BaTiO₃ (from Ti to Sr)."]}, "run_times": ["structure search with the learned potential PET-MAD and D3 (246 atoms): 745 s on 16 vCPUs (AMD EPYC).", "r²SCAN+rVV10 potentials and edges of a bulk crystal in our DFT code, 2 runs (5 to 12 atoms): 7 s each on 16 vCPUs (AMD EPYC, Intel Xeon).", "HSE06 band edges of a bulk crystal in our DFT code, 2 runs (5 to 12 atoms): 14 to 15 s each on 16 vCPUs (AMD EPYC, Intel Xeon).", "r²SCAN+rVV10 relaxation of a slab in our DFT code, 5 runs (96 to 246 atoms): 134 to 1,482 s each on 16 vCPUs (AMD EPYC, Intel Xeon).", "r²SCAN+rVV10 single point of a slab in our DFT code, 2 runs (246 atoms): 368 to 458 s each on 60 vCPUs (Intel Xeon).", "r²SCAN+rVV10 single point of a slab in our DFT code, 3 runs (96 to 150 atoms): 110 to 176 s each on 16 vCPUs (Intel Xeon)."]}